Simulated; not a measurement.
{"material": "I4₁md TaP(001) on I4/mmm Ba₂ZrS₄(001)", "family": "metals on semiconductors and insulators", "design": {"substrate": "Ba2ZrS4", "film": "TaP", "fit": 1}, "method": "One abrupt interface between two stoichiometric slabs in vacuum, at 0 K, with the film strained to the substrate. The bulk runs that line the slabs up are on that build too, but HSE06's edges are from an earlier one, and keep the places that they have there against the middle of r²SCAN+rVV10's gap. Indices are on the axes of each space group's standard setting. Each crystal was relaxed beforehand in r²SCAN+rVV10 in VASP. The learned potential PET-MAD ranked its faces and endings, and with D3 chose the arrangement, and but for magnetic metals and some other magnets set the film's thinning and inner displacements and each slab's far face, which DFT holds as they are. On earlier builds of our DFT code (PAW, 480 eV, dipole correction), r²SCAN+rVV10 first relaxed up to 6 Å on each side of the interface, and the same atoms of each slab alone, for up to three pairs of endings. The reported pair is the one that then had the highest work of separation less the cost of its two cuts, which is the potential's less what the bare slabs gain in DFT. The (001) of TaP is cut with its metal outermost. Wherever its bare slab's outer plane isn't yet wholly of P, the method starts that slab again with its outer bilayer slid and turned over, so that each Ta lies over an atom of P in the next bilayer, and each P over one of Ta. The film is then joined to the substrate again. PET-MAD, with D3, tries 48 placings of the two relaxed slabs as rigid bodies, and r²SCAN+rVV10 relaxes the best. That cell ends 0.55 J/m² below the first, so it's reported, and its positions from the learned potential are that placing's. In the reported joined cell, TaP's outer plane is wholly of P. The other bare slab is the search's own, and may not be its lowest. Band edges are those of the unstrained bulk crystals in HSE06, plus any spin–orbit shift, lined up by the atoms' potentials in each slab's middle, and followed to the interface along any field there. The spin–orbit shifts of Ba₂ZrS₄ are from r²SCAN in VASP.", "check_against_measurements": {"summary": "The barriers were compared with published measurements on 249 pairs, whatever face was measured and with a pair's two barriers related by its measured gap, and were 0.45 eV off for electrons and 0.53 for holes (root mean square), with the largest misses on wide gaps. Their differences between two substrates under one metal beat predicting none, though for electrons only narrowly without the gaps of over 5 eV, but those between two metals on one substrate didn't: they were 0.44 eV off against 0.38, though 70% of those measured at 0.2 eV or more had the right sign. The works were compared with those of 62 pairs, mostly from liquid drops on ceramics or glass and then raised by 28% (the median by which the solid metals' calculated surface energies exceed their liquids' measured surface tensions), and were 0.76 J/m² too high on average, most of all on nitrides, SiC and diamond, and their differences were worse than predicting none (1.04 against 0.54 J/m²). The dipole is unchecked. Where two metals' barriers were calculated to differ by 0.65 eV or more, the measured difference was typically a third of that, so a ranking of metals is the calculation's, and may not hold in real contacts. The 25 electron barriers that were calculated at 0.6 eV or less, with 1.5 eV or more for holes, were 0.5 eV too low on average. About a fifth of the library was added after this comparison: most of its magnets, ordered alloys and semimetals, every crystal of over 24 atoms, and those with Pr, Nd or a noble gas. Eleven electron barriers with those metals, seven of them Cr's, were then 0.77 eV off, or 0.43 without Cr on BN, which was 2.2 eV too low. Three more were stopped unfinished.", "properties": {"electron barrier": {"bar": "missed, with an error in a change of substrate of 0.63 eV, against a bar of 0.40 and 1.31 for predicting no change", "least_change_taken_as_resolved": "0.65 eV"}, "hole barrier": {"bar": "missed, with an error in a change of substrate of 0.80 eV, against a bar of 0.40 and 1.71 for predicting no change", "least_change_taken_as_resolved": "0.8 eV"}}, "failed": {"a barrier's change between two metals on one substrate": "an error of 0.44 eV, against a bar of 0.40 and 0.38 for predicting no change", "work of separation": "an error in a change of 1.04 J/m², against a bar of 0.45 and 0.54 for predicting no change"}}, "known_limit": "Against measurements of liquid metals on crystals with a gap, this method's works of separation did worse than predicting no change. They are those of ideal, clean faces, and can be many times the measured ones, above all on diamond, SiC and nitrides. Our DFT code often warns that a k-mesh, which is shifted off Γ, lacks the crystal's symmetry. For 107 bulk crystals with that warning, the HSE06 gaps were within 0.1 eV of VASP's. Its effect on the slabs is untested.", "warnings": ["Nothing tests how far the two crystals would react in time, or whether this interface could be grown. Other faces, endings or oxygen contents can give very different values."], "caution": "Some of these results are doubtful; see the notes after them.", "substrate": {"formula": "Ba2ZrS4", "space_group": "I4/mmm", "lattice_lengths_A": [4.958, 4.958, 15.764], "face": "(001)", "cells_in_the_ending": 1, "outer_planes_before_relaxing": "S, Ba at 0.3 Å, ZrS₂ at 2.6 Å", "on_the_relaxed_bare_face": "each element's outermost atom lies at a depth of 0.0 Å for S, 0.4 Å for Ba and 2.5 Å for Zr", "hse06_gap_eV": 1.36, "r2scan_rvv10_gap_without_spin_orbit_coupling_eV": 0.9, "spin_orbit_coupling_included": true, "bare_ionisation_energy_eV": 4.93, "bare_electron_affinity_eV": 3.57}, "film": {"formula": "TaP", "space_group": "I4_1md", "lattice_lengths_A": [3.318, 3.318, 11.35], "face": "(001)", "cells_in_the_ending": 1, "outer_planes_before_relaxing": "Ta, P at 0.9 Å, Ta at 2.8 Å", "on_the_relaxed_bare_face": "each element's outermost atom lies at a depth of 0.0 Å for P and 0.9 Å for Ta", "note": "The lattice lengths are the unstrained crystal's, and the bare levels the strained film's.", "bare_work_function_eV": 4.44}, "fit": "9 cells of TaP(001) on 4 of Ba₂ZrS₄(001), with [100] along [010], in 98.3 Å² and 174 atoms; the film is strained by −0.4% and −0.4% in the plane and +0.5% along its normal", "values": {"electron_barrier_eV": 0.12, "hole_barrier_eV": 1.24, "work_of_separation_J_per_m2": 0.5, "shortest_distance_across_A": 2.95, "interface_dipole_eV": 0.75}, "standard_errors": {"electron_barrier_eV": 0.2, "hole_barrier_eV": 0.2, "interface_dipole_eV": 0.2}, "definitions": {"electron_barrier_eV": "The substrate's conduction edge less the Fermi level.", "hole_barrier_eV": "The Fermi level less the substrate's valence edge.", "work_of_separation_J_per_m2": "The energy to part the interface into two relaxed slabs, with the film still strained.", "shortest_distance_across_A": "The shortest distance between an atom of the substrate and one of the film.", "interface_dipole_eV": "How far joining raises the film's levels against the substrate's, from where a common vacuum level puts them.", "standard_errors": "Rough allowances for a field in a slab, charge in r²SCAN's bands or a semimetal's gap on the k-mesh. They aren't statistical, and leave out the method's own error."}, "search": ["the learned potential PET-MAD, with D3's dispersion, relaxed 32 placings, and has a work of separation of 1.89 J/m² for the first joined cell, against its own bare slabs", "Ba₂ZrS₄ ends, before relaxing and in one cell of its face, in S, Ba at 0.3 Å, ZrS₂ at 2.6 Å", "TaP ends, before relaxing and in one cell of its face, in Ta, P at 0.9 Å, Ta at 2.8 Å"], "other_endings": [], "bonding": "shortest distance across 2.95 Å (P–S, the film's atom first); contacts within 1.17 times their covalent radii and 0.7 Å of both atoms' shortest: P–Ba 6.1 per nm² at 3.27–3.69 Å, Ta–Ba 1.0 per nm² at 4.07 Å", "structure": {"cell_A": [[9.917, 0.0, 0.0], [0.0, 9.917, 0.0], [0.0, 0.0, 50.4]], "symbols": "S Ba Zr S S Ba S S Ba Zr S S Ba S S Ba Zr S S Ba S S Ba Zr S S Ba S S Ba Zr S S Ba S S Ba Zr S S Ba S S Ba Zr S S Ba S S Ba Zr S S Ba S S Ba Zr S S Ba S S Ba Zr S S Ba S S Ba Zr S S Ba S S Ba Zr S S Ba S P Ta P Ta P Ta P Ta P Ta P Ta P Ta P Ta P Ta P Ta P Ta P Ta P Ta P Ta P Ta P Ta P Ta P Ta P Ta P Ta P Ta P Ta P Ta P Ta P Ta P Ta P Ta P Ta P Ta P Ta P Ta P Ta P Ta P Ta P Ta P Ta P Ta P Ta P Ta P Ta P Ta P Ta P Ta P Ta P Ta", "substrate_atoms": 84, "positions_from_the_learned_potential_A": [[4.95, 4.95, 7.26], [2.49, 2.48, 7.7], [4.96, 4.96, 9.8], [2.48, 4.96, 9.84], [4.96, 2.48, 9.84], [2.48, 2.48, 12.07], [0.0, 0.0, 12.41], [2.48, 2.48, 15.14], [0.0, 0.0, 15.48], [2.48, 2.48, 17.72], [4.96, 2.48, 17.72], [2.48, 4.96, 17.72], [4.96, 4.96, 19.95], [2.48, 2.48, 20.3], [4.96, 4.96, 23.02], [2.48, 2.48, 23.36], [9.92, 9.91, 25.64], [2.48, 9.92, 25.51], [0.0, 2.48, 25.59], [2.47, 2.39, 27.74], [0.14, 0.0, 28.17], [4.95, 9.91, 7.26], [2.49, 7.44, 7.7], [4.96, 9.91, 9.8], [2.48, 9.91, 9.84], [4.96, 7.44, 9.84], [2.48, 7.44, 12.07], [0.0, 4.96, 12.41], [2.48, 7.44, 15.14], [0.0, 4.96, 15.48], [2.48, 7.44, 17.72], [4.96, 7.44, 17.72], [2.48, 0.0, 17.72], [4.96, 0.0, 19.95], [2.48, 7.44, 20.3], [4.96, 0.0, 23.02], [2.48, 7.44, 23.36], [9.91, 4.95, 25.64], [2.48, 4.96, 25.68], [0.0, 7.43, 25.6], [2.48, 7.52, 27.74], [9.79, 4.95, 28.17], [9.91, 4.95, 7.26], [7.44, 2.48, 7.7], [0.0, 4.96, 9.8], [7.44, 4.96, 9.84], [0.01, 2.48, 9.84], [7.44, 2.48, 12.07], [4.96, 0.0, 12.41], [7.44, 2.48, 15.14], [4.96, 0.0, 15.48], [7.44, 2.48, 17.72], [0.0, 2.48, 17.72], [7.44, 4.96, 17.72], [0.0, 4.96, 19.95], [7.44, 2.48, 20.3], [0.0, 4.96, 23.02], [7.44, 2.48, 23.36], [4.95, 9.91, 25.64], [7.44, 9.92, 25.67], [4.96, 2.48, 25.6], [7.43, 2.56, 27.74], [4.84, 9.91, 28.17], [9.91, 9.91, 7.26], [7.44, 7.44, 7.7], [0.0, 9.91, 9.8], [7.44, 9.91, 9.84], [0.01, 7.44, 9.84], [7.44, 7.44, 12.07], [4.96, 4.96, 12.41], [7.44, 7.44, 15.14], [4.96, 4.96, 15.48], [7.44, 7.44, 17.72], [0.0, 7.44, 17.72], [7.44, 0.0, 17.72], [0.0, 0.0, 19.95], [7.44, 7.44, 20.3], [0.0, 0.0, 23.02], [7.44, 7.44, 23.36], [4.96, 4.96, 25.64], [7.44, 4.96, 25.51], [4.96, 7.44, 25.59], [7.43, 7.35, 27.74], [5.1, 4.96, 28.17], [2.1, 2.39, 43.14], [0.45, 4.04, 42.21], [2.1, 4.05, 40.27], [0.44, 2.39, 39.3], [0.44, 4.05, 37.42], [2.09, 2.4, 36.47], [0.44, 2.4, 34.6], [2.09, 4.05, 33.7], [2.09, 0.74, 30.97], [0.44, 9.01, 31.9], [5.4, 2.39, 43.14], [3.75, 4.04, 42.21], [5.4, 4.05, 40.27], [3.75, 2.39, 39.3], [3.74, 4.05, 37.42], [5.39, 2.4, 36.47], [3.74, 2.4, 34.6], [5.39, 4.05, 33.7], [5.39, 4.05, 30.97], [3.74, 2.4, 31.9], [8.71, 2.39, 43.14], [7.06, 4.04, 42.21], [8.71, 4.05, 40.27], [7.05, 2.39, 39.3], [7.05, 4.05, 37.42], [8.7, 2.4, 36.47], [7.05, 2.4, 34.6], [8.7, 4.05, 33.7], [2.09, 7.35, 30.97], [0.44, 2.4, 31.9], [2.1, 9.0, 43.14], [0.45, 0.73, 42.21], [2.1, 0.74, 40.27], [0.44, 9.01, 39.3], [0.44, 0.74, 37.42], [2.09, 9.01, 36.47], [0.44, 9.01, 34.6], [2.09, 0.74, 33.7], [8.7, 0.74, 30.97], [7.05, 5.7, 31.9], [5.4, 9.0, 43.14], [3.75, 0.73, 42.21], [5.4, 0.74, 40.27], [3.75, 9.01, 39.3], [3.74, 0.74, 37.42], [5.39, 9.01, 36.47], [3.74, 9.01, 34.6], [5.39, 0.74, 33.7], [5.39, 7.35, 30.97], [3.74, 9.01, 31.9], [8.71, 9.0, 43.14], [7.06, 0.73, 42.21], [8.71, 0.74, 40.27], [7.05, 9.01, 39.3], [7.05, 0.74, 37.42], [8.7, 9.01, 36.47], [7.05, 9.01, 34.6], [8.7, 0.74, 33.7], [8.7, 4.05, 30.97], [3.74, 5.7, 31.9], [2.1, 5.69, 43.14], [0.45, 7.34, 42.21], [2.1, 7.35, 40.27], [0.44, 5.7, 39.3], [0.44, 7.35, 37.42], [2.09, 5.7, 36.47], [0.44, 5.7, 34.6], [2.09, 7.35, 33.7], [8.7, 7.35, 30.97], [0.44, 5.7, 31.9], [5.4, 5.69, 43.14], [3.75, 7.34, 42.21], [5.4, 7.35, 40.27], [3.75, 5.7, 39.3], [3.74, 7.35, 37.42], [5.39, 5.7, 36.47], [3.74, 5.7, 34.6], [5.39, 7.35, 33.7], [2.09, 4.05, 30.97], [7.05, 2.4, 31.9], [8.71, 5.69, 43.14], [7.06, 7.34, 42.21], [8.71, 7.35, 40.27], [7.05, 5.7, 39.3], [7.05, 7.35, 37.42], [8.7, 5.7, 36.47], [7.05, 5.7, 34.6], [8.7, 7.35, 33.7], [5.39, 0.74, 30.97], [7.05, 9.01, 31.9]], "relaxed_positions_A": [[4.95, 4.95, 7.26], [2.49, 2.48, 7.7], [4.96, 4.96, 9.8], [2.48, 4.96, 9.84], [4.96, 2.48, 9.84], [2.48, 2.48, 12.07], [0.0, 0.0, 12.41], [2.48, 2.48, 15.14], [0.0, 0.0, 15.48], [2.48, 2.48, 17.72], [4.96, 2.48, 17.72], [2.48, 4.96, 17.72], [4.96, 4.96, 19.95], [2.48, 2.48, 20.3], [4.96, 4.96, 23.02], [2.48, 2.48, 23.36], [9.92, 9.91, 25.63], [2.48, 9.93, 25.56], [-0.01, 2.48, 25.69], [2.49, 2.45, 27.84], [0.07, -0.12, 28.18], [4.95, 9.91, 7.26], [2.49, 7.44, 7.7], [4.96, 9.91, 9.8], [2.48, 9.91, 9.84], [4.96, 7.44, 9.84], [2.48, 7.44, 12.07], [0.0, 4.96, 12.41], [2.48, 7.44, 15.14], [0.0, 4.96, 15.48], [2.48, 7.44, 17.72], [4.96, 7.44, 17.72], [2.48, 0.0, 17.72], [4.96, 0.0, 19.95], [2.48, 7.44, 20.3], [4.96, 0.0, 23.02], [2.48, 7.44, 23.36], [9.92, 4.96, 25.63], [2.48, 4.95, 25.59], [-0.01, 7.44, 25.55], [2.47, 7.45, 27.75], [9.95, 5.08, 28.19], [9.91, 4.95, 7.26], [7.44, 2.48, 7.7], [0.0, 4.96, 9.8], [7.44, 4.96, 9.84], [0.01, 2.48, 9.84], [7.44, 2.48, 12.07], [4.96, 0.0, 12.41], [7.44, 2.48, 15.14], [4.96, 0.0, 15.48], [7.44, 2.48, 17.72], [0.0, 2.48, 17.72], [7.44, 4.96, 17.72], [0.0, 4.96, 19.95], [7.44, 2.48, 20.3], [0.0, 4.96, 23.02], [7.44, 2.48, 23.36], [4.96, 9.92, 25.6], [7.43, 9.93, 25.66], [4.97, 2.48, 25.61], [7.41, 2.51, 27.86], [4.88, 9.92, 28.16], [9.91, 9.91, 7.26], [7.44, 7.44, 7.7], [0.0, 9.91, 9.8], [7.44, 9.91, 9.84], [0.01, 7.44, 9.84], [7.44, 7.44, 12.07], [4.96, 4.96, 12.41], [7.44, 7.44, 15.14], [4.96, 4.96, 15.48], [7.44, 7.44, 17.72], [0.0, 7.44, 17.72], [7.44, 0.0, 17.72], [0.0, 0.0, 19.95], [7.44, 7.44, 20.3], [0.0, 0.0, 23.02], [7.44, 7.44, 23.36], [4.95, 4.95, 25.6], [7.44, 4.95, 25.63], [4.97, 7.44, 25.6], [7.43, 7.42, 27.85], [4.94, 4.95, 28.16], [2.1, 2.39, 43.13], [0.45, 4.04, 42.2], [2.1, 4.05, 40.26], [0.44, 2.4, 39.29], [0.44, 4.05, 37.41], [2.09, 2.4, 36.46], [0.44, 2.4, 34.59], [2.09, 4.06, 33.68], [2.1, 0.76, 30.94], [0.43, 9.03, 31.84], [5.4, 2.39, 43.13], [3.75, 4.04, 42.2], [5.4, 4.05, 40.26], [3.75, 2.4, 39.29], [3.74, 4.05, 37.41], [5.4, 2.4, 36.46], [3.74, 2.4, 34.59], [5.39, 4.05, 33.71], [5.4, 4.04, 30.97], [3.77, 2.4, 31.91], [8.71, 2.39, 43.13], [7.06, 4.04, 42.2], [8.71, 4.05, 40.26], [7.05, 2.4, 39.29], [7.05, 4.05, 37.41], [8.7, 2.4, 36.46], [7.05, 2.4, 34.59], [8.71, 4.05, 33.69], [2.1, 7.36, 30.99], [0.42, 2.4, 31.89], [2.1, 9.0, 43.13], [0.45, 0.74, 42.2], [2.1, 0.74, 40.26], [0.44, 9.01, 39.29], [0.44, 0.75, 37.41], [2.09, 9.01, 36.46], [0.44, 9.01, 34.58], [2.09, 0.74, 33.68], [8.68, 0.76, 30.95], [7.04, 5.69, 31.9], [5.4, 9.0, 43.13], [3.75, 0.74, 42.2], [5.4, 0.74, 40.26], [3.75, 9.01, 39.29], [3.74, 0.75, 37.41], [5.4, 9.01, 36.46], [3.74, 9.0, 34.59], [5.39, 0.74, 33.71], [5.41, 7.36, 30.94], [3.76, 9.03, 31.88], [8.71, 9.0, 43.13], [7.06, 0.74, 42.2], [8.71, 0.74, 40.26], [7.05, 9.01, 39.29], [7.05, 0.75, 37.41], [8.7, 9.01, 36.46], [7.05, 9.0, 34.59], [8.71, 0.74, 33.69], [8.68, 4.04, 30.96], [3.76, 5.69, 31.87], [2.1, 5.7, 43.13], [0.45, 7.35, 42.2], [2.1, 7.36, 40.26], [0.44, 5.7, 39.29], [0.44, 7.36, 37.41], [2.09, 5.7, 36.46], [0.44, 5.7, 34.58], [2.08, 7.36, 33.68], [8.68, 7.36, 30.97], [0.43, 5.69, 31.84], [5.4, 5.7, 43.13], [3.75, 7.35, 42.2], [5.4, 7.36, 40.26], [3.75, 5.7, 39.29], [3.74, 7.36, 37.41], [5.4, 5.7, 36.46], [3.74, 5.71, 34.58], [5.39, 7.36, 33.68], [2.1, 4.03, 30.94], [7.03, 2.4, 31.91], [8.71, 5.7, 43.13], [7.06, 7.35, 42.2], [8.71, 7.36, 40.26], [7.05, 5.7, 39.29], [7.05, 7.36, 37.41], [8.7, 5.7, 36.46], [7.05, 5.71, 34.58], [8.71, 7.36, 33.68], [5.4, 0.75, 30.96], [7.04, 9.03, 31.9]], "largest_force_eV_per_A": 0.071}, "notes_on_the_results": {"warnings": ["The Fermi level has reached r²SCAN's own conduction band, whose carriers hold it back, so the barriers are less sure. The edges are read just behind the relaxed atoms.", "TaP has few states at its Fermi level, which its faces, strain or doping can therefore move, and it's calculated without spin–orbit coupling.", "The joined cell has rearranged, moving an atom of Ta in TaP by 2.0 Å, and another search could end elsewhere.", "Alone, the slab of TaP has rearranged, moving an atom of Ta by 2.0 Å, much as in the joined cell. Its bare levels are that slab's, and the work is measured against it.", "The new slab is one more start, and not a search of the face's reconstructions, and the second joined cell is one more placing. A lower joined cell would have a higher work, and could have another line-up and dipole. The comparison with measurements had each search's own bare slabs and joined cell, so it doesn't test a work that is found this way."]}, "run_times": ["structure search with the learned potential PET-MAD and D3 (174 atoms): 309 s on 16 vCPUs (AMD EPYC).", "r²SCAN+rVV10 potentials and edges of a bulk crystal in our DFT code (7 atoms): 7 s on 16 vCPUs (AMD EPYC).", "HSE06 band edges of a bulk crystal in our DFT code (7 atoms): 10 s on 16 vCPUs (AMD EPYC).", "r²SCAN+rVV10 relaxation of a slab in our DFT code, 3 runs (84 to 174 atoms): 38 to 1,524 s each on 16 vCPUs (AMD EPYC, Intel Xeon).", "r²SCAN+rVV10 single point of a slab in our DFT code (174 atoms): 273 s on 60 vCPUs (Intel Xeon).", "r²SCAN+rVV10 single point of a slab in our DFT code, 2 runs (84 to 90 atoms): 147 to 291 s each on 16 vCPUs (Intel Xeon).", "r²SCAN+rVV10 single point of a slab in our DFT code, 2 runs (174 atoms): 335 to 364 s each on 16 vCPUs (AMD EPYC, Intel Xeon).", "r²SCAN+rVV10 single point of a slab in our DFT code, 3 runs (84 to 90 atoms): 134 to 232 s each on 8 vCPUs (AMD EPYC).", "potentials and band edges of a bulk crystal in our DFT code, in r²SCAN+rVV10 (7 atoms): 10 s on 16 vCPUs (Intel Xeon).", "r²SCAN+rVV10 relaxation of a slab in our DFT code (90 atoms): 212 s on 8 vCPUs (AMD EPYC).", "search of a film's placings with the learned potential PET-MAD and D3 (174 atoms): 39 s on 16 vCPUs (Intel Xeon).", "r²SCAN+rVV10 relaxation of a slab in our DFT code (174 atoms): 226 s on 16 vCPUs (AMD EPYC).", "HSE06 band edges of Ba₂ZrS₄, at listed points and over the zone, in our DFT code (7 atoms): 15 s on 16 vCPUs (AMD EPYC)."]}